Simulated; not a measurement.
{"formula": "La11Cu4Si6", "space_group": "C2/m", "property": "plasma frequency and Fermi velocity", "method": {"name": "r²SCAN", "program": "The DFT code and BoltzTraP2 26.3.1", "known_error": "In our tests on 28 metals, its plasma frequencies missed the measured ones by 13% in the median and were mostly too high, most of all in the magnets Fe and FeSn, at 1.7 and 2.6 times the measured."}, "notes": ["BoltzTraP2 interpolated the bands from 760 irreducible k-points. The sums over the Fermi surface are at 300 K, without spin–orbit coupling. The plasma frequency is Drude's, unscreened. All electrons are taken to have one mean free path λ, which isn't calculated. Correlations that make electrons heavier are left out.", "These are the figures of the magnetic order that is given, and can change much with that order."], "caution": "The crystal's structure or ground state is in some doubt; see the notes after the results.", "values": {"plasma_frequency_eV": 0.98, "rms_fermi_velocity_1e5_m_per_s": 1.44, "resistivity_times_mean_free_path_1e-16_ohm_m2": 78.1, "lowest_plasma_frequency_eV": 0.74, "highest_plasma_frequency_eV": 1.25, "resistivity_times_mean_free_path_along_best_axis_1e-16_ohm_m2": 49.1, "resistivity_times_mean_free_path_along_worst_axis_1e-16_ohm_m2": 134, "spin_polarisation_of_current_percent": 28}, "structure": {"cell": {"a": 18.576, "b": 4.373, "c": 14.185, "beta": 104.9}, "sites": [["La", "2a", 0, 0, 0], ["La", "4i", 0.0986, 0, 0.2825], ["La", "4i", 0.1405, 0, 0.8495], ["La", "4i", 0.2199, 0, 0.6034], ["La", "4i", 0.3407, 0, 0.8949], ["La", "4i", 0.4509, 0, 0.3683], ["Cu", "4i", 0.0617, 0, 0.4785], ["Cu", "4i", 0.2482, 0, 0.0469], ["Si", "4i", 0.2638, 0, 0.2318], ["Si", "4i", 0.3739, 0, 0.5461], ["Si", "4i", 0.4883, 0, 0.1542]], "relaxed_in": "r²SCAN", "starting_structure": "a guess, made by putting other elements into another crystal's structure, and relaxing or resizing it with learned potentials"}, "ground_state": {"method": "r²SCAN", "program": "dft", "energy_above_hull_meV_per_atom": 0, "magnetic_order": "ferrimagnetic", "kind_of_order_is_decided_in_this_method": false}, "notes_on_the_results": {"notes": ["The plasma frequency is 1.25 eV along b, 0.88 at 13° from the normal to the bc plane and 0.74 at 13° from c, with a root mean square of 0.98.", "The resistivity times λ is 49.1 × 10⁻¹⁶ Ω m² along b, 94.6 at 13° from the normal to the bc plane and 134 at 13° from c, with a harmonic mean of 78.1.", "The mean plasma frequency is 0.79 eV for the majority spin and 0.59 eV for the minority spin, which add in squares. In these sums the two spins have 0.30 and 0.17 states per eV and atom, with root-mean-square velocities of 1.44 and 1.44 × 10⁵ m/s. With one relaxation time, the current's spin polarisation is 28%, in favour of the majority spin.", "The remaining notes are on the crystal's structure and ground state.", "The magnetic order is undecided, since the lowest states are too close to rank with confidence. DFT often gives a metal weak moments that the real one lacks, so this one's may not be real.", "In its magnetic order, a distortion shifts atoms by up to 0.01 Å, which is averaged out in the structure that is given."]}, "run_times": {"this_property": ["r²SCAN single point with band energies, 8 runs (21 atoms, 192 k-points, spin-polarised): from 4.3 min (bands at 43 k-points) to 9.6 min (bands at 320 k-points) on 16 vCPUs (AMD EPYC), summing to 55 min.", "BoltzTraP2, band interpolation and Boltzmann transport, 4 runs (21 atoms): from 3 s (19 bands, 43 irreducible k-points) to 8 s (22 bands, 760 irreducible k-points) on 4 vCPUs (AMD EPYC), summing to 19 s.", "Together these used 15 vCPU-hours."]}}